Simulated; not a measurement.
{"material": "F-43m ZnTe(111)B on R-3m GeSb₂Te₄(0001)", "family": "junctions of semiconductors and insulators", "design": {"substrate": "GeSb2Te4", "film": "ZnTe", "fit": 1}, "method": "One abrupt interface between two stoichiometric slabs in vacuum, at 0 K, with the film strained to the substrate. Indices are on the axes of each space group's standard setting. Each crystal was relaxed beforehand in r²SCAN+rVV10 in VASP. The learned potential PET-MAD ranked its faces and endings, and with D3 chose the arrangement, and but for magnetic metals and some other magnets set the film's thinning and inner displacements and each slab's far face, which DFT holds as they are. r²SCAN+rVV10 in our DFT code (PAW, 480 eV, dipole correction) relaxed up to 6 Å on each side of the interface, and the same atoms of each slab alone, for up to three pairs of endings. The values are those of the pair with the highest work of separation less the cost of its two cuts, which is the potential's less what the bare slabs gain in DFT. Band edges are those of the unstrained bulk crystals in HSE06, plus any spin–orbit shift, lined up by the atoms' potentials in each slab's middle, and followed to the interface along any field there. The spin–orbit shifts of GeSb₂Te₄ are HSE06's own, on that build. They're how far the whole zone's edges move, against the mean potential, when the coupling is turned on. The spin–orbit shifts of ZnTe are from r²SCAN in VASP.", "check_against_measurements": {"summary": "The valence offsets were compared with published measurements on 103 pairs, whatever face was measured, and the conduction offsets on 40, many of them derived from measured gaps. They were 0.91 and 0.93 eV off (root mean square). Half of the valence offsets were within 0.38 eV, but 19 missed by over 1 eV, and the worst by 3.9 eV. Sorted afterwards, those with a face that is said to be made neutral by a partly filled plane, or with a warning of a field, did no better than predicting no change, and those with a gap of over 6 eV were about 1.2 eV off. The work and the dipole are unchecked. About a fifth of the library was added after this comparison: most of its magnets, ordered alloys and semimetals, every crystal of over 24 atoms, and those with Pr, Nd or a noble gas.", "properties": {"valence offset": {"bar": "missed, with a mean error in a change of 0.92 eV, against a bar of 0.35 and 1.76 for predicting no change", "least_change_taken_as_resolved": "0.95 eV"}, "conduction offset": {"bar": "missed, with a mean error in a change of 0.70 eV, against a bar of 0.35 and 1.42 for predicting no change", "least_change_taken_as_resolved": "0.95 eV"}}}, "known_limit": "Our DFT code often warns that a k-mesh, which is shifted off Γ, lacks the crystal's symmetry. For 107 bulk crystals with that warning, the HSE06 gaps were within 0.1 eV of VASP's. Its effect on the slabs is untested.", "warnings": ["GeSb₂Te₄ is a small ordered cell, which stands for a crystal whose mixed atoms are usually disordered. Its gap and band edges may differ from a random one's by a few tenths of an eV.", "Nothing tests how far the two crystals would react in time, or whether this interface could be grown. Other faces, endings or oxygen contents can give very different values."], "caution": "Some of these results are doubtful; see the notes after them.", "substrate": {"formula": "GeSb2Te4", "space_group": "R-3m", "lattice_lengths_A": [4.26, 4.26, 41.25], "face": "(0001)", "cells_in_the_ending": 1, "outer_planes_before_relaxing": "Te, Sb at 1.7 Å", "on_the_relaxed_bare_face": "each element's outermost atom lies at a depth of 0.0 Å for Te, 1.7 Å for Sb and 5.4 Å for Ge", "hse06_gap_eV": 0.12, "r2scan_rvv10_gap_without_spin_orbit_coupling_eV": 0.31, "spin_orbit_coupling_included": true, "bare_ionisation_energy_eV": 4.61, "bare_electron_affinity_eV": 4.48}, "film": {"formula": "ZnTe", "space_group": "F-43m", "lattice_lengths_A": [6.085, 6.085, 6.085], "face": "(111)B", "cells_in_the_ending": 4, "outer_planes_before_relaxing": "Zn, Te₄ at 2.6 Å", "on_the_relaxed_bare_face": "each element's outermost atom lies at a depth of 0.0 Å for Te and 0.8 Å for Zn", "note": "The lattice lengths are the unstrained crystal's, and the bare levels the strained film's.", "hse06_gap_eV": 2.03, "r2scan_rvv10_gap_without_spin_orbit_coupling_eV": 1.83, "spin_orbit_coupling_included": true, "bare_ionisation_energy_eV": 5.71, "bare_electron_affinity_eV": 3.68}, "fit": "4 cells of ZnTe(111)B on 4 of GeSb₂Te₄(0001), with [1-10] along [1-210], in 62.9 Å² and 112 atoms; the film is strained by −1.0% and −1.0% in the plane and +0.7% along its normal", "values": {"valence_offset_eV": 0.22, "conduction_offset_eV": 2.13, "work_of_separation_J_per_m2": 0.37, "shortest_distance_across_A": 2.69, "interface_dipole_eV": 1.33, "alignment": "a broken gap (type III), with the lower conduction edge in GeSb₂Te₄ and the higher valence edge in ZnTe"}, "standard_errors": {}, "definitions": {"valence_offset_eV": "The film's valence edge less the substrate's.", "conduction_offset_eV": "The film's conduction edge less the substrate's.", "work_of_separation_J_per_m2": "The energy to part the interface into two relaxed slabs, with the film still strained.", "shortest_distance_across_A": "The shortest distance between an atom of the substrate and one of the film.", "interface_dipole_eV": "How far joining raises the film's levels against the substrate's, from where a common vacuum level puts them."}, "search": ["the learned potential PET-MAD, with D3's dispersion, relaxed 32 placings of 2 pairs of endings, and has a work of separation of 0.46 J/m² for this one", "GeSb₂Te₄ ends, before relaxing and in one cell of its face, in Te, Sb at 1.7 Å", "ZnTe(111)B is made neutral by a partly filled outer plane, and ends, before relaxing and in 4 cells of its face, in Zn, Te₄ at 2.6 Å"], "other_endings": ["in the same DFT with ZnTe ending in Te₃, Zn₄ at 0.9 Å, which ranks 0.41 J/m² behind: valence offset −1.29 eV, conduction offset +0.62 eV, dipole −0.08 eV and work of separation 0.23 J/m², with a bare ionisation energy of 5.82 eV for ZnTe and Te–Te nearest across (its joined cell's furthest atom, of Zn, moved 0.57 Å; less sure, for a field in a slab and states deep in a bare slab's gap)"], "bonding": "shortest distance across 2.69 Å (Zn–Te, the film's atom first); contacts within 1.17 times their covalent radii and 0.7 Å of both atoms' shortest: Zn–Te 4.8 per nm² at 2.69–2.71 Å", "structure": {"cell_A": [[8.52, 0.0, 0.0], [-4.26, 7.378, 0.0], [0.0, 0.0, 64.0]], "symbols": "Te Sb Te Ge Te Sb Te Te Sb Te Ge Te Sb Te Te Sb Te Ge Te Sb Te Te Sb Te Ge Te Sb Te Te Sb Te Ge Te Sb Te Te Sb Te Ge Te Sb Te Te Sb Te Ge Te Sb Te Te Sb Te Ge Te Sb Te Zn Zn Zn Te Te Te Te Zn Zn Zn Zn Te Te Te Te Zn Zn Zn Zn Te Te Te Te Zn Zn Zn Zn Te Te Te Te Zn Zn Zn Zn Te Te Te Te Zn Zn Zn Zn Te Te Te Te Zn Zn Zn Zn Te Te Te Te Zn", "substrate_atoms": 56, "positions_from_the_learned_potential_A": [[0.0, 2.46, 7.48], [2.14, 1.23, 9.18], [0.0, 0.0, 11.19], [-0.0, 2.46, 12.85], [2.13, 1.23, 14.53], [2.13, 3.69, 16.54], [-0.0, 2.46, 18.24], [2.13, 1.23, 21.2], [0.0, 0.0, 22.9], [0.0, 2.46, 24.91], [2.13, 1.23, 26.6], [2.12, 3.72, 28.28], [0.0, 2.46, 30.36], [2.13, 1.23, 32.05], [-2.13, 6.15, 7.48], [0.01, 4.92, 9.18], [-2.13, 3.69, 11.19], [-2.13, 6.15, 12.85], [-0.0, 4.92, 14.53], [-0.0, 7.38, 16.54], [-2.13, 6.15, 18.24], [-0.0, 4.92, 21.2], [-2.13, 3.69, 22.9], [-2.13, 6.15, 24.91], [-0.0, 4.92, 26.6], [0.03, 7.36, 28.28], [-2.13, 6.16, 30.36], [-0.02, 4.91, 32.05], [4.26, 2.46, 7.48], [6.4, 1.23, 9.18], [4.26, 0.0, 11.19], [4.26, 2.46, 12.85], [6.39, 1.23, 14.53], [6.39, 3.69, 16.54], [4.26, 2.46, 18.24], [6.39, 1.23, 21.2], [4.26, 0.0, 22.9], [4.26, 2.46, 24.91], [6.39, 1.23, 26.6], [6.39, 3.69, 28.24], [4.25, 2.46, 30.35], [6.38, 1.24, 32.04], [2.13, 6.15, 7.48], [4.27, 4.92, 9.18], [2.13, 3.69, 11.19], [2.13, 6.15, 12.85], [4.26, 4.92, 14.53], [4.26, 7.38, 16.54], [2.13, 6.15, 18.24], [4.26, 4.92, 21.2], [2.13, 3.69, 22.9], [2.13, 6.15, 24.91], [4.26, 4.92, 26.6], [4.22, 7.36, 28.29], [2.13, 6.15, 30.0], [4.26, 4.91, 32.04], [-0.2, 2.33, 56.52], [4.38, 2.33, 56.52], [2.09, 6.29, 56.52], [-0.27, 7.21, 56.49], [-4.08, 7.21, 56.49], [-2.17, 3.91, 56.48], [2.09, 3.65, 56.42], [4.23, 7.33, 53.84], [-0.05, 7.33, 53.84], [2.09, 3.65, 53.75], [6.35, 3.66, 53.84], [-0.04, 4.88, 52.89], [4.23, 4.88, 52.89], [6.35, 1.19, 52.92], [2.09, 1.18, 52.89], [4.22, 4.88, 50.27], [-0.04, 4.88, 50.27], [2.09, 1.19, 50.27], [6.35, 1.19, 50.27], [-0.04, 2.42, 49.36], [4.22, 2.42, 49.36], [2.09, 6.1, 49.36], [-2.17, 6.1, 49.36], [4.22, 2.42, 46.73], [-0.04, 2.42, 46.73], [-2.17, 6.1, 46.73], [2.09, 6.1, 46.73], [4.22, 7.33, 45.83], [-0.04, 7.33, 45.83], [2.09, 3.65, 45.83], [6.35, 3.65, 45.83], [-0.04, 7.33, 43.19], [4.22, 7.33, 43.19], [6.35, 3.65, 43.19], [2.09, 3.65, 43.19], [4.22, 4.88, 42.29], [-0.04, 4.88, 42.29], [2.09, 1.19, 42.29], [6.35, 1.19, 42.29], [-0.04, 4.88, 39.65], [4.22, 4.88, 39.65], [6.35, 1.19, 39.65], [2.09, 1.19, 39.65], [4.2, 2.41, 38.77], [-0.03, 2.41, 38.78], [-2.17, 6.12, 38.78], [2.09, 6.1, 38.73], [0.1, 2.34, 36.12], [4.08, 2.34, 36.12], [2.09, 6.11, 36.06], [-2.17, 6.27, 36.12], [-0.03, 7.33, 35.06], [4.21, 7.33, 35.07], [6.35, 3.65, 35.64], [2.09, 3.66, 35.06], [6.38, 3.69, 33.15]], "relaxed_positions_A": [[0.0, 2.46, 7.48], [2.14, 1.23, 9.18], [0.0, 0.0, 11.19], [0.0, 2.46, 12.85], [2.13, 1.23, 14.53], [2.13, 3.69, 16.54], [0.0, 2.46, 18.24], [2.13, 1.23, 21.2], [0.0, 0.0, 22.9], [0.0, 2.46, 24.91], [2.13, 1.23, 26.6], [2.12, 3.69, 28.28], [-0.01, 2.46, 30.39], [2.13, 1.22, 32.11], [-2.13, 6.15, 7.48], [0.01, 4.92, 9.18], [-2.13, 3.69, 11.19], [-2.13, 6.15, 12.85], [0.0, 4.92, 14.53], [0.0, 7.38, 16.54], [-2.13, 6.15, 18.24], [0.0, 4.92, 21.2], [-2.13, 3.69, 22.9], [-2.13, 6.15, 24.91], [0.0, 4.92, 26.6], [-0.01, 7.38, 28.28], [-2.15, 6.16, 30.41], [0.02, 4.91, 32.06], [4.26, 2.46, 7.48], [6.4, 1.23, 9.18], [4.26, 0.0, 11.19], [4.26, 2.46, 12.85], [6.39, 1.23, 14.53], [6.39, 3.69, 16.54], [4.26, 2.46, 18.24], [6.39, 1.23, 21.2], [4.26, 0.0, 22.9], [4.26, 2.46, 24.91], [6.39, 1.23, 26.6], [6.39, 3.68, 28.24], [4.23, 2.46, 30.4], [6.4, 1.2, 32.05], [2.13, 6.15, 7.48], [4.27, 4.92, 9.18], [2.13, 3.69, 11.19], [2.13, 6.15, 12.85], [4.26, 4.92, 14.53], [4.26, 7.38, 16.54], [2.13, 6.15, 18.24], [4.26, 4.92, 21.2], [2.13, 3.69, 22.9], [2.13, 6.15, 24.91], [4.26, 4.92, 26.6], [4.25, 7.37, 28.28], [2.11, 6.16, 29.93], [4.24, 4.93, 32.07], [-0.18, 2.34, 56.49], [4.39, 2.34, 56.49], [2.1, 6.3, 56.48], [-0.25, 7.22, 56.46], [-4.07, 7.22, 56.45], [-2.16, 3.92, 56.45], [2.11, 3.66, 56.39], [4.24, 7.34, 53.81], [-0.04, 7.35, 53.81], [2.1, 3.66, 53.72], [6.37, 3.67, 53.81], [-0.03, 4.89, 52.86], [4.24, 4.89, 52.86], [6.36, 1.2, 52.89], [2.1, 1.19, 52.86], [4.23, 4.89, 50.24], [-0.03, 4.89, 50.24], [2.1, 1.2, 50.24], [6.36, 1.2, 50.24], [-0.03, 2.43, 49.33], [4.23, 2.43, 49.33], [2.1, 6.12, 49.33], [-2.16, 6.12, 49.33], [4.23, 2.43, 46.7], [-0.03, 2.43, 46.7], [-2.16, 6.12, 46.7], [2.1, 6.12, 46.7], [4.23, 7.35, 45.79], [-0.03, 7.35, 45.79], [2.1, 3.66, 45.79], [6.36, 3.66, 45.79], [-0.03, 7.35, 43.16], [4.23, 7.35, 43.16], [6.36, 3.66, 43.16], [2.1, 3.66, 43.16], [4.23, 4.89, 42.26], [-0.03, 4.89, 42.26], [2.1, 1.2, 42.26], [6.36, 1.2, 42.26], [-0.03, 4.89, 39.62], [4.23, 4.89, 39.62], [6.36, 1.2, 39.62], [2.1, 1.2, 39.62], [4.22, 2.42, 38.73], [-0.01, 2.42, 38.73], [-2.15, 6.13, 38.73], [2.1, 6.12, 38.69], [0.12, 2.35, 36.09], [4.09, 2.34, 36.09], [2.11, 6.12, 36.04], [-2.15, 6.29, 36.09], [-0.01, 7.34, 35.01], [4.23, 7.34, 35.03], [6.37, 3.66, 35.61], [2.11, 3.67, 35.03], [6.38, 3.69, 33.12]], "largest_force_eV_per_A": 0.015}, "notes_on_the_results": {"warnings": ["Spin–orbit coupling may close or invert GeSb₂Te₄'s gap, so its edges may be out by a few tenths of an eV.", "ZnTe's bare levels, and so the dipole, are those of its partly filled plane, and may be far from a real surface's. So may the line-up, where the crystals hardly bond.", "The gap is broken only by edges that were corrected afterwards, with no charge allowed to follow.", "Alone, the slab of ZnTe has rearranged, moving an atom of Zn by 3.9 Å. Its bare levels are that slab's, and the work is measured against it.", "The comparison with measurements had no search of the whole zone, and took every spin–orbit shift from r²SCAN, so it doesn't test how the edges of GeSb₂Te₄ are found here."]}, "run_times": ["structure search with the learned potential PET-MAD and D3 (112 atoms): 181 s on 16 vCPUs (AMD EPYC).", "r²SCAN+rVV10 potentials and edges of a bulk crystal in our DFT code, 2 runs (2 to 7 atoms): 4 to 18 s each on 16 vCPUs (AMD EPYC, Intel Xeon).", "HSE06 band edges of a bulk crystal in our DFT code, 2 runs (2 to 7 atoms): 26 to 31 s each on 16 vCPUs (AMD EPYC, Intel Xeon).", "r²SCAN+rVV10 relaxation of a slab in our DFT code, 5 runs (56 to 112 atoms): 39 to 218 s each on 16 vCPUs (AMD EPYC, Intel Xeon).", "r²SCAN+rVV10 single point of a slab in our DFT code, 5 runs (56 to 112 atoms): 46 to 467 s each on 16 vCPUs (AMD EPYC).", "HSE06 band edges of GeSb₂Te₄, at listed points and over the zone, in our DFT code (7 atoms): 35 s on 16 vCPUs (Intel Xeon).", "HSE06 band edges of GeSb₂Te₄ over the zone, without and with spin–orbit coupling, each started from r²SCAN, in our DFT code (7 atoms): 131 s on 16 vCPUs (Intel Xeon).", "HSE06 band edges of ZnTe, at listed points and over the zone, in our DFT code (2 atoms): 11 s on 16 vCPUs (Intel Xeon)."]}